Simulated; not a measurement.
{"formula": "YMnSi2", "space_group": "Cmcm", "property": "magnetocrystalline anisotropy and orbital moments", "method": {"name": "r²SCAN with spin–orbit coupling, in the projected form, by second variation, summed by tetrahedra", "program": "dft", "known_error": "On 20 ferromagnetic metals in our tests, given their measured structures and orders, it had the measured easy direction for 16 and the anisotropy constant within a factor of two for 10, but another order can reverse its sign. r²SCAN has no unique form for spins that can tilt. On 60 random magnets with small cells, in the DFT code but with smearing, older PAW data and coarser k-meshes, the spin–orbit part in its multicollinear form, which we trust less, differed from the projected form's by a median of 21%, and had the other sign for 6. In the projected form, second variation came within 10% of self-consistent runs for 56 of the 58 of those that had both."}, "notes": ["The anisotropy is for 0 K, and includes the dipolar energy. We haven't tested the orbital moments against measurements.", "An element's sites are numbered as they come in the structure.", "The remaining notes are on the crystal's structure and ground state.", "r²SCAN can give a metal moments that are too large, or that the real one lacks, and can choose the wrong order."], "caution": "The crystal's structure or ground state is in some doubt; see the notes after the results.", "structure": {"cell": {"a": 3.931, "b": 17.389, "c": 3.931}, "sites": [["Y", "4c", 0, 0.1007, 0.25], ["Mn", "4c", 0, 0.7494, 0.25], ["Si", "4c", 0, 0.3265, 0.25], ["Si", "4c", 0, 0.4644, 0.25]], "relaxed_in": "r²SCAN", "starting_structure": "a guess, made by putting other elements into another crystal's structure, and relaxing or resizing it with learned potentials"}, "values": {"anisotropy_constant_MJ_per_m3": 0.82, "anisotropy_energy_meV_per_magnetic_atom": 0.34, "easy_axis": "b", "hard_axis": "c", "direction_is_clear_of_the_k_point_error": true, "orbital_moments_μB": {"spins along b": {"Y": 0.0, "Mn": 0.023}, "spins along a": {"Y": -0.002, "Mn": 0.024}}}, "ground_state": {"method": "r²SCAN", "program": "dft", "energy_above_hull_meV_per_atom": 0, "magnetic_order": "antiferromagnetic", "kind_of_order_is_decided_in_this_method": false}, "notes_on_the_results": {"notes": ["In the calculated order, spins are parallel out to 8.79 Å, and opposed in all of the Mn–Mn pairs at 8.89 Å and in all at 8.91 Å. The real crystal's pattern can be another.", "Spin–orbit coupling is added to the collinear state by second variation. In r²SCAN the spin moments within atomic spheres are Mn ±2.27, Si1 ±0.09 μB.", "The easiest direction is b. Spins along a cost 0.342 meV per magnetic atom more, and along c, the hardest, 0.363. The barrier between the first two is K = 0.82 MJ/m³, to within about 0.01 from the k-points and how they are summed.", "In meV per magnetic atom, the energy along a less that along b is made of +0.43 from spin–orbit coupling in second variation with smearing, +0.00 from removing the smearing and −0.09 from the dipolar fields between the atoms (without a sample's shape). Half the change in each element's spin–orbit energy is Y +0.05, Mn +0.37, Si +0.00. That splits what two elements cause together equally between them, and would add up to the first part if second order were exact.", "Orbital moments are means over a site's atoms, projected on orthogonalised (Löwdin) atomic orbitals, in second variation, and positive where parallel to the atom's spin.", "The dipolar part is summed over the spin density of the run without spin–orbit coupling. It leaves out each atom's field on itself, taking an atom to be all the points that lie nearest to it. With touching spheres as the atoms, it would be −0.08 meV per magnetic atom, in place of −0.09.", "In its projected form, r²SCAN sees the spin density only along the direction that is being tested, so a tilt of the spins away from that direction has no exchange field.", "The finest k-mesh has 1,344 points. The directions' energies are summed on it by tetrahedra, which have no smearing but converge more slowly with the k-mesh. The density, the spin and orbital moments and the elements' shares have a Gaussian smearing of 0.1 eV. The PAW data and the cutoff, of 528 eV, are the defaults of the DFT code.", "The remaining notes are on the crystal's structure and ground state.", "The magnetic order is undecided, since the lowest states are too close to rank with confidence."]}, "run_times": {"this_property": ["r²SCAN single point (16 atoms, 168 k-points, spin-polarised): 25 s on 8 vCPUs (Intel Xeon).", "NumPy and SciPy, dipolar sum over the spin density: 7 s on 8 vCPUs (Intel Xeon).", "r²SCAN single point with force-theorem magnetic anisotropy, continued from the converged state (16 atoms, 168 k-points, 1,344-point k-mesh for the non-self-consistent bands, spin-polarised): 5.0 min on 8 vCPUs (Intel Xeon).", "Together these used 44 vCPU-minutes."]}}